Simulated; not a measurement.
{"material": "amorphous Si₆₅Sc₂₅Ta₁₀ oxide", "family": "silicate, aluminate and oxynitride glasses", "design": {"Al": 0, "Mg": 0, "Sr": 0, "La": 0, "Y": 0, "Sc": 25, "Ta": 10, "Ti": 0, "nitrogen": 0}, "nominal_atomic_percent": {"Si": 22.22, "Sc": 8.55, "Ta": 3.42, "O": 65.81}, "method": "One small cell of this glass, which a learned potential quenched from the melt. r²SCAN in the DFT code relaxed the atoms without spin, in a cell whose volume the potential had set, and HSE06 was run on the result. A gap lies between a cell's highest filled and lowest empty levels at Γ, so tail and defect states count. The formation energy is from the elements' crystals and O₂ and N₂ molecules, with no correction. The quench is many orders of magnitude faster than any real melt's, and the glass has no hydrogen or pores, so a deposited film may be denser or lighter. This composition may crystallise or unmix when it is really melted.", "check_against_measurements": "None of these values has been checked against measurements.", "atoms_in_the_cell": {"O": 54, "Sc": 7, "Si": 18, "Ta": 3}, "shows_crystalline_order": false, "formation_energy_ev_per_atom": -3.057, "r2scan_gap_ev": 3.959, "hse06_gap_ev": 5.154, "relaxation": {"converged": true, "steps": 6, "energy_change_ev": -0.183, "largest_force_left_ev_per_angstrom": 0.047}, "structure_from_the_learned_potential": {"cubic_cell_side_angstrom": 10.581, "positions_angstrom": {"O": [[1.039, 5.292, 4.794], [1.094, 7.849, 0.64], [9.69, 5.938, 3.124], [4.148, 7.443, 7.845], [6.61, 3.712, 10.201], [6.245, 2.39, 6.702], [0.09, 2.435, 5.428], [7.811, 1.578, 0.981], [5.441, 1.209, 9.207], [8.702, 0.93, 6.159], [7.51, 3.567, 2.404], [3.635, 7.91, 1.595], [3.468, 1.98, 6.84], [3.943, 10.013, 7.494], [3.859, 0.689, 2.615], [1.357, 4.679, 2.21], [1.745, 9.676, 2.451], [6.576, 6.792, 7.246], [9.955, 3.201, 1.452], [5.306, 9.361, 3.789], [1.907, 0.478, 4.467], [8.125, 3.338, 5.114], [6.3, 1.258, 3.219], [4.78, 7.142, 5.017], [1.65, 6.46, 9.004], [9.47, 3.227, 9.43], [8.885, 1.492, 3.557], [8.174, 0.113, 8.755], [1.494, 7.245, 3.154], [0.184, 8.692, 8.88], [5.915, 4.762, 5.574], [3.035, 5.382, 6.793], [1.616, 1.91, 2.109], [6.117, 6.243, 10.255], [5.332, 9.023, 9.632], [0.71, 10.186, 6.527], [3.999, 4.665, 10.539], [7.307, 8.046, 4.874], [5.888, 10.007, 1.395], [0.845, 7.772, 6.458], [7.606, 8.128, 0.342], [8.945, 9.018, 6.87], [6.449, 10.346, 6.804], [7.821, 4.466, 7.394], [8.322, 5.458, 0.74], [1.032, 4.13, 8.012], [8.547, 6.465, 8.924], [9.022, 6.556, 6.264], [0.799, 1.587, 8.37], [4.993, 4.77, 8.28], [6.306, 7.013, 2.75], [1.386, 3.372, 10.405], [9.851, 8.592, 4.471], [2.721, 8.869, 9.492]], "Sc": [[1.048, 5.704, 6.639], [6.744, 10.552, 10.143], [1.502, 1.492, 6.459], [1.124, 9.093, 4.692], [7.86, 5.546, 2.803], [2.822, 4.847, 8.908], [5.502, 8.014, 0.891]], "Si": [[0.094, 8.951, 7.314], [6.972, 3.716, 6.204], [0.993, 3.281, 1.445], [8.773, 7.999, 5.467], [5.323, 0.042, 2.772], [2.271, 0.636, 2.896], [0.475, 2.984, 9.034], [2.086, 8.137, 1.884], [9.169, 2.058, 5.085], [5.434, 4.769, 9.846], [7.992, 10.517, 7.188], [5.882, 7.873, 4.096], [7.636, 1.926, 2.617], [1.427, 7.917, 9.638], [0.71, 5.738, 3.305], [7.969, 6.062, 7.46], [7.755, 6.667, 10.322], [4.086, 8.851, 8.6]], "Ta": [[5.013, 1.082, 7.425], [4.819, 6.083, 6.64], [8.365, 3.421, 0.361]]}}, "structure_relaxed_by_dft": {"cubic_cell_side_angstrom": 10.581, "positions_angstrom": {"O": [[1.014, 5.314, 4.815], [1.115, 7.816, 0.612], [9.685, 5.9, 3.135], [4.15, 7.426, 7.834], [6.632, 3.71, 10.121], [6.272, 2.423, 6.792], [0.108, 2.465, 5.377], [7.788, 1.56, 0.996], [5.397, 1.187, 9.213], [8.724, 0.982, 6.185], [7.483, 3.56, 2.38], [3.634, 7.949, 1.602], [3.456, 1.983, 6.903], [3.972, 10.013, 7.502], [3.839, 0.667, 2.596], [1.346, 4.642, 2.229], [1.717, 9.656, 2.471], [6.559, 6.801, 7.283], [9.933, 3.21, 1.447], [5.305, 9.378, 3.799], [1.918, 0.477, 4.456], [8.121, 3.343, 5.116], [6.281, 1.248, 3.216], [4.793, 7.172, 5.046], [1.671, 6.457, 8.949], [9.449, 3.166, 9.444], [8.873, 1.506, 3.557], [8.164, 0.15, 8.774], [1.48, 7.228, 3.128], [0.226, 8.701, 8.867], [5.939, 4.779, 5.605], [3.041, 5.342, 6.775], [1.583, 1.891, 2.114], [6.117, 6.217, 10.255], [5.375, 8.989, 9.616], [0.758, 10.19, 6.49], [3.993, 4.633, 10.522], [7.305, 8.094, 4.918], [5.877, 9.995, 1.377], [0.836, 7.784, 6.436], [7.609, 8.076, 0.401], [8.983, 9.076, 6.889], [6.461, 10.355, 6.789], [7.866, 4.491, 7.386], [8.319, 5.425, 0.738], [0.982, 4.125, 8.004], [8.557, 6.472, 8.938], [9.005, 6.608, 6.275], [0.776, 1.576, 8.342], [4.975, 4.779, 8.268], [6.316, 7.023, 2.797], [1.356, 3.322, 10.404], [9.822, 8.637, 4.456], [2.765, 8.848, 9.492]], "Sc": [[1.086, 5.73, 6.667], [6.706, 10.548, 10.113], [1.509, 1.52, 6.45], [1.106, 9.11, 4.668], [7.868, 5.532, 2.774], [2.828, 4.803, 8.889], [5.51, 8.005, 0.907]], "Si": [[0.131, 8.974, 7.303], [6.992, 3.721, 6.23], [0.966, 3.259, 1.446], [8.777, 8.056, 5.501], [5.312, 0.033, 2.75], [2.256, 0.624, 2.886], [0.456, 2.963, 9.018], [2.079, 8.134, 1.871], [9.183, 2.082, 5.078], [5.425, 4.759, 9.829], [7.991, 10.567, 7.201], [5.899, 7.903, 4.123], [7.617, 1.93, 2.63], [1.465, 7.905, 9.611], [0.713, 5.719, 3.312], [7.966, 6.094, 7.467], [7.748, 6.644, 10.331], [4.118, 8.841, 8.586]], "Ta": [[5.013, 1.083, 7.422], [4.819, 6.082, 6.636], [8.341, 3.378, 0.355]]}}, "run_times": ["a learned potential's quench at 7 K/ps in LAMMPS, 4 melts to a run, 4 runs (400 to 401 atoms): 4,106 to 4,189 s each on 4 vCPUs (AMD EPYC).", "a learned potential's quench of 6 small cells in LAMMPS (82 atoms): 161 s on 4 vCPUs (Intel Xeon).", "r²SCAN relaxation, 6 runs (82 atoms): 61 to 133 s each on 16 vCPUs (Intel Xeon).", "r²SCAN single point, 6 runs (82 atoms): 11 to 18 s each on 16 vCPUs (Intel Xeon).", "HSE06 single point, 6 runs (82 atoms): 25 to 54 s each on 16 vCPUs (Intel Xeon)."]}